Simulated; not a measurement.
{"film": "amorphous In–Hf oxide (In:Hf = 5:1)", "defect": "one H in an oxygen vacancy", "series": "Single H atoms in oxygen vacancies in amorphous In–Hf oxide (In:Hf = 5:1), from site to site", "method": "Plane-wave PAW DFT in our DFT code, at the one k-point (¼, ¼, ¼) and at the film's own fixed lattice. r²SCAN found the structures, with the middle of a smooth cutoff at 330 eV in the searches and then at 540 eV. HSE06, DD-PBE0 and HISS are single points at those structures, at 510 eV. DD-PBE0 has 1/ε∞ = 0.243 of exact exchange, by the film's calculated ε∞, and HISS is a double range-separated hybrid. An even number of electrons was relaxed without spin, and then tested for a lower magnetic state in r²SCAN, but in the hybrids only at saddles with a narrow gap. \"HSE06, relaxed\" is no single point, but has each structure converged again in HSE06. At each charge DFT relaxed starting structures about the site, and for a full shell that stayed there a learned potential proposed more. The lowest form at the site was taken, which needn't be the lowest in the cell. Where hops were searched, it then settled, step by step, into any lower minimum that it reaches with its electrons kept, either over less than 0.2 eV or, if that minimum is no hop away, by a way no higher than its lowest hop. Values are for the settled form unless they say otherwise. Only forms with the H on metal were searched, and a hydroxyl beside trapped electrons may lie lower, as one did by 1.1 eV in r²SCAN in a cell of amorphous SnO₂. Further electrons count as the defect's if a metal within 4.2 Å of the H has a good share of them, so their trap may be a new bond beside it. Some starts at −1 moved metals, an O or the H by 1 to 3 Å to make room for one, and how fast such a form arises is unknown. The learned potential followed up only the first round of those starts, and only where that gave a new or lower form. A hop moves an O or H by over 1.5 Å to another site, or changes what an H is bonded to. It keeps any trapped electrons at every minimum and saddle on its way, and in r²SCAN has a barrier back of at least 0.15 eV. Its barrier is r²SCAN's highest saddle over the start, with no zero-point energy or correction for images. Where it has several, those within 0.1 eV of that one were tested too, and some lower ones, as where its prefactor is large. Its rate adds the waiting time over any of them that lengthens the wait by a quarter or more in some method. An untested one may still be the slowest. A rate is along that one way, and counts no time in any minimum but the start. A hop's end may fall further. A single hop may be undone, so these aren't the activation energies of diffusion. Climbing-image nudged elastic bands (NEBs) ran towards the likeliest neighbouring minima. A saddle was sought at each hump, and any that converged was relaxed down both sides, until saddles, or NEBs with no hump, joined the two ends, or a few rounds had run. The lowest hops found are given, with each sort of end in turn. Rates are from harmonic transition-state theory with quantum modes and no thermal expansion, times Skodje and Truhlar's tunnelling factor for a parabolic barrier. A prefactor is one saddle's rate divided by exp(−barrier/kT), so it includes the zero-point energy, which the barrier leaves out. Every method's rate has r²SCAN's prefactor, in which any other mode within 15 cm⁻¹ of zero counts as 15. The modes are the whole cell's, at the lower cutoff. Structures and charges are r²SCAN's. A metal counts as bonded to O and to H within 2.65 and 2.45 Å for In and 2.75 and 2.45 Å for Hf. A bond to O is broken or made if it passes that by 0.15 Å on both sides. Coordinates are in Å from the O, the vacant site, the H or the middle of two H.", "film's_making": "The film is modelled by 6 cubic and periodic cells of 155 atoms, with no surface and no hydrogen of their own. They're fully oxidised (In at +3, Hf at +4), so no cation dopes them, and they have no carriers. A learned potential cooled each from a melt, at 30 K/ps from 1,900 to 700 K, at no pressure. Its cations began mixed at random, and cells so small can't show whether they would separate. 5 more of this film's cells were dropped for beginning to crystallise. r²SCAN relaxed the cells to zero pressure, though a cube keeps a shear stress, mostly of 1 to 2 GPa, and aged them: it put a vacancy (neutral, and +2) or a proton at each O, or a hydride beside each metal atom, relaxed, undid that and relaxed again, and kept forms that were over 0.04 eV lower with no O–O or metal–metal bond. A wider search can still find lower ones. A sputtered or ALD film isn't made so, and its structure may differ.", "known_errors": "A random sample of defects was repeated, across some tens of amorphous oxides of In or Sn with various other cations. At the same structures, 55 r²SCAN barriers differed in VASP by 0.04 eV (root mean square; 5% of their mean). Against the RPA at the same structures, 227 barriers differed by 14% of their mean in r²SCAN, 8% in HSE06, 7% in DD-PBE0 and 18% in HISS (root mean squares). On average r²SCAN's were 7% lower, and HISS's 7% higher. The following tests are of the same methods in amorphous In–Ga–Zn oxides, and not in this film. At 34 sites r²SCAN's search was repeated with twice the effort and another seed. Of their 50 lowest barriers, 37 stayed within 0.05 eV. The rest moved by a median of 24%, and three several-fold, mostly as the defect began in another form. At the full cutoff and with opposite finite differences, 12 hops' r²SCAN prefactors moved by 0.08 of a decade (root mean square; 20%), but the harmonic approximation itself wasn't tested. Converged again in cells eight times as large, in r²SCAN at the lower cutoff, 61 barriers moved by 0.10 eV (root mean square; 12% of their mean), and most where the defect rearranges the film widely. Nine more had saddles whose filled level lay over r²SCAN's conduction edge or within 0.3 eV of it, and at least four of those ionised. Even with their electrons kept at the defect, the nine fell by 25% on average (17% in HSE06 at those structures), and two by over 75%.", "lab_check": "Nothing that this method gives for defects in this film has been checked against measurements. Against six measured amorphous oxides with Sn or Mg, HSE06's gaps were on average 31% too narrow, and HISS's and DD-PBE0's 12 and 15% off (root mean squares). What follows is of the same method in oxides of In, Ga and Zn alone. We found no measured barrier or rate that is known to be this defect's, so these values are unchecked. Models of films' anneals and transistors' drift that were built on like calculations have missed their tests against measurements.", "cell": {"atoms": "In50 Hf10 O95", "side_Å": 12.74, "film's_density_g/cm³": 7.47}, "site": "cell 4, site 113 (In4), an O that was chosen at random, apart from its cell's others", "charges": [{"charge": "+1", "start": {"vacant_O_site_in_the_perfect_film": {"its_metals_(and_how_many_O_each_has)": "In at 2.15 Å (5 O), In at 2.17 Å (6 O), In at 2.20 Å (6 O), In at 2.35 Å (6 O)", "Bader_charge_e": -1.3, "electron's_potential_energy_over_the_mean_at_O_eV": -0.12}, "hydrogen_is": "H on metal", "hydrogen": [{"nearest_O_Å": 2.536, "its_metals": "In at 2.05 Å (5 O), In at 2.11 Å (5 O), In at 2.30 Å (5 O)", "Bader_charge_e": -0.53}]}, "search": "36 relaxations at neighbouring places, 23 NEBs and 35 saddles", "ionising": "It can give electrons to the conduction band, as it becomes a hydroxyl. In r²SCAN the lowest such way found has its top 1.60 eV over the start. That is only an upper bound, and has no rate, since the band lies well over its true edge at this k-point.", "hops": [{"hop": "H moves among the metals", "saddles_on_the_way": 2, "H_moves_Å": [3.9], "film's_change": {"furthest_move": "O by 0.96 Å", "move_over_0.5_Å": "3 O", "bonds_broken": "4 In–O and 1 Hf–O", "bonds_made": "4 In–O"}, "saddle": {"its_unstable_mode_moves_most": "H", "hydrogen": [{"nearest_O_Å": 2.443, "its_metals": "In at 1.86 Å (6 O), In at 2.20 Å (5 O)", "Bader_charge_e": -0.46}], "atoms_within_3.5_Å_of_the_moving_H_xyz": "H 0.00 0.00 0.00; In -1.56 0.97 -0.29; In 1.99 -0.42 0.85; O 0.52 -1.78 1.59; O 1.99 -0.79 -1.21; O -1.20 1.05 1.89; O -0.60 0.80 -2.30; In 0.11 -1.27 -2.23; O -0.20 2.79 -0.17; O -1.08 -2.55 -0.90; O 1.48 0.93 2.44; In 0.90 2.24 -1.96; In -0.22 -0.34 3.16; In 0.40 2.62 1.88; In -1.44 -2.68 1.18; O -3.24 -0.27 -1.01", "imaginary_wavenumber_cm⁻¹": 166}, "end": {"hydrogen_is": "H on metal", "hydrogen": [{"nearest_O_Å": 2.426, "its_metals": "In at 1.78 Å (6 O), In at 1.98 Å (5 O)", "Bader_charge_e": -0.45}]}, "end_over_the_start_eV": {"r²SCAN": 0.92, "HSE06": 0.89, "DD-PBE0": 0.9, "HISS": 0.93, "HSE06, relaxed": 0.9}, "barrier_eV": {"r²SCAN": 1.23, "HSE06": 1.21, "DD-PBE0": 1.21, "HISS": 1.27, "HSE06, relaxed": 1.2}, "barrier's_range_across_methods": {"eV": 0.07, "percent_of_their_mean": 6}, "zero-point_change_eV": 0.01, "rates": {"100 °C": {"prefactor_THz": 2.0, "log10_of_the_rate_per_second": {"r²SCAN": -4.4, "HSE06": -4.0, "DD-PBE0": -4.1, "HISS": -4.9, "HSE06, relaxed": -3.9}, "range_in_decades": 1.0, "H's_rate_over_D's": 1.0}, "250 °C": {"prefactor_THz": 2.4, "log10_of_the_rate_per_second": {"r²SCAN": 0.5, "HSE06": 0.7, "DD-PBE0": 0.7, "HISS": 0.1, "HSE06, relaxed": 0.8}, "range_in_decades": 0.7, "H's_rate_over_D's": 1.0}, "400 °C": {"prefactor_THz": 2.6, "log10_of_the_rate_per_second": {"r²SCAN": 3.2, "HSE06": 3.4, "DD-PBE0": 3.3, "HISS": 2.9, "HSE06, relaxed": 3.5}, "range_in_decades": 0.5, "H's_rate_over_D's": 1.0}}}, {"hop": "from H on metal to a hydroxyl", "saddles_on_the_way": 1, "H_moves_Å": [2.44], "film's_change": {"furthest_move": "O by 0.68 Å", "move_over_0.5_Å": "3 O and 2 In", "bonds_broken": "2 In–O", "bonds_made": "4 In–O"}, "saddle": {"its_unstable_mode_moves_most": "H", "hydrogen": [{"nearest_O_Å": 1.403, "next_O_Å": 2.64, "between_those_O_Å": 3.09, "nearest_O's_metals": "Hf at 2.17 Å (6 O), In at 2.23 Å (5 O), In at 2.25 Å (6 O)", "its_metals": "In at 1.98 Å (5 O), In at 2.07 Å (5 O)", "Bader_charge_e": -0.12}], "atoms_within_3.5_Å_of_the_moving_H_xyz": "H 0.00 0.00 0.00; O 0.31 -1.31 -0.40; In -0.62 1.64 -0.93; In 0.47 -0.93 1.79; O -2.27 0.11 -1.33; O 1.01 1.15 -2.23; Hf 1.56 -0.76 -2.10; In -1.54 -1.91 -1.55; O 2.45 -0.57 1.68; O -2.02 2.29 0.69; O -0.21 -1.31 -3.05; In -3.33 0.45 0.45; O -1.12 -2.29 2.28; O 3.27 -0.44 -0.98; In -1.18 1.96 2.59; O -0.14 0.34 3.46", "imaginary_wavenumber_cm⁻¹": 1344}, "end": {"hydrogen_is": "a hydroxyl", "hydrogen": [{"nearest_O_Å": 0.988, "next_O_Å": 1.7, "between_those_O_Å": 2.67, "nearest_O's_metals": "Hf at 2.16 Å (6 O), In at 2.23 Å (5 O)", "Bader_charge_e": 0.58}], "trapped_electrons": {"of_the_highest_filled_level": "In with 5 O has 17% (and gains 0.51 e), In with 5 O has 15% (and gains 0.48 e)", "closest_of_those_metals": "In–In at 2.92 Å, against 3.37 in the perfect film"}}, "end_over_the_start_eV": {"r²SCAN": 0.36, "HSE06": 0.22, "DD-PBE0": 0.23, "HISS": 0.37, "HSE06, relaxed": 0.23}, "barrier_eV": {"r²SCAN": 1.38, "HSE06": 1.46, "DD-PBE0": 1.48, "HISS": 1.75, "HSE06, relaxed": 1.47}, "barrier's_range_across_methods": {"eV": 0.37, "percent_of_their_mean": 25}, "zero-point_change_eV": -0.04, "rates": {"100 °C": {"prefactor_THz": 62.0, "log10_of_the_rate_per_second": {"r²SCAN": -4.9, "HSE06": -6.0, "DD-PBE0": -6.2, "HISS": -9.9, "HSE06, relaxed": -6.1}, "range_in_decades": 5.0, "H's_rate_over_D's": 3.7}, "250 °C": {"prefactor_THz": 21.0, "log10_of_the_rate_per_second": {"r²SCAN": 0.0, "HSE06": -0.8, "DD-PBE0": -0.9, "HISS": -3.6, "HSE06, relaxed": -0.8}, "range_in_decades": 3.6, "H's_rate_over_D's": 2.0}, "400 °C": {"prefactor_THz": 15.0, "log10_of_the_rate_per_second": {"r²SCAN": 2.8, "HSE06": 2.2, "DD-PBE0": 2.1, "HISS": 0.0, "HSE06, relaxed": 2.2}, "range_in_decades": 2.8, "H's_rate_over_D's": 1.7}}}, {"hop": "from H on metal to a hydroxyl", "saddles_on_the_way": 1, "H_moves_Å": [2.82], "film's_change": {"furthest_move": "In by 0.59 Å", "move_over_0.5_Å": "1 In", "bonds_broken": "2 In–O", "bonds_made": "1 In–O"}, "saddle": {"its_unstable_mode_moves_most": "H", "hydrogen": [{"nearest_O_Å": 1.419, "next_O_Å": 2.78, "between_those_O_Å": 3.84, "nearest_O's_metals": "In at 2.18 Å (5 O), In at 2.21 Å (6 O), In at 2.23 Å (6 O)", "its_metals": "In at 1.86 Å (4 O), In at 2.13 Å (5 O)", "Bader_charge_e": -0.06}], "atoms_within_3.5_Å_of_the_moving_H_xyz": "H 0.00 0.00 0.00; O -0.43 0.17 1.34; In 0.31 -1.37 -1.23; In -1.42 1.59 0.01; O 2.35 -1.12 -0.98; In -1.96 -1.46 1.32; O -2.83 -0.18 -0.15; O -1.25 -2.70 -0.37; O 1.13 -2.87 0.68; O 2.52 2.04 -0.04; O -2.06 1.80 -2.01; In 1.30 -1.86 2.58; O -0.29 3.44 -0.24", "imaginary_wavenumber_cm⁻¹": 1198}, "end": {"hydrogen_is": "a hydroxyl", "hydrogen": [{"nearest_O_Å": 0.974, "next_O_Å": 2.39, "between_those_O_Å": 3.24, "nearest_O's_metals": "In at 2.18 Å (5 O), In at 2.34 Å (6 O), In at 2.40 Å (6 O)", "Bader_charge_e": 0.58}], "trapped_electrons": {"of_the_highest_filled_level": "In with 3 O has 26% (and gains 0.83 e), In with 5 O has 8% (and gains 0.21 e)", "closest_of_those_metals": "In–In at 3.19 Å, against 3.67 in the perfect film"}}, "end_over_the_start_eV": {"r²SCAN": 0.1, "HSE06": 0.03, "DD-PBE0": 0.03, "HISS": 0.19, "HSE06, relaxed": 0.02}, "barrier_eV": {"r²SCAN": 1.4, "HSE06": 1.42, "DD-PBE0": 1.42, "HISS": 1.59, "HSE06, relaxed": 1.44}, "barrier's_range_across_methods": {"eV": 0.19, "percent_of_their_mean": 13}, "zero-point_change_eV": -0.03, "rates": {"100 °C": {"prefactor_THz": 120.0, "log10_of_the_rate_per_second": {"r²SCAN": -4.8, "HSE06": -5.0, "DD-PBE0": -5.1, "HISS": -7.4, "HSE06, relaxed": -5.3}, "range_in_decades": 2.6, "H's_rate_over_D's": 2.7}, "250 °C": {"prefactor_THz": 62.0, "log10_of_the_rate_per_second": {"r²SCAN": 0.3, "HSE06": 0.2, "DD-PBE0": 0.1, "HISS": -1.5, "HSE06, relaxed": -0.1}, "range_in_decades": 1.8, "H's_rate_over_D's": 1.8}, "400 °C": {"prefactor_THz": 49.0, "log10_of_the_rate_per_second": {"r²SCAN": 3.2, "HSE06": 3.1, "DD-PBE0": 3.0, "HISS": 1.8, "HSE06, relaxed": 2.9}, "range_in_decades": 1.4, "H's_rate_over_D's": 1.6}}}]}], "note_on_the_runs": "A run of rough relaxations has up to four, with the time of all and the steps of the longest.", "run_times": ["rough r²SCAN relaxations of a search, in our DFT code, 9 runs (155 atoms): 492 to 1,611 s each on 4 vCPUs (AMD EPYC, Intel Xeon).", "rough r²SCAN bands, with their saddles and descents, in our DFT code, 23 runs (155 atoms): 221 to 4,605 s each on 4 vCPUs (AMD EPYC, Intel Xeon).", "r²SCAN saddle search and single point, in our DFT code, 4 runs (155 atoms): 353 to 457 s each on 8 vCPUs (AMD EPYC).", "single points in HSE06, DD-PBE0, HISS, with the search for lower states, in our DFT code, 6 runs (155 atoms): 42 to 141 s each on one H100.", "HSE06 saddle search and single point, in our DFT code, 3 runs (155 atoms): 35 to 37 s each on one H100.", "r²SCAN relaxation and single point, in our DFT code, 3 runs (155 atoms): 417 to 1,238 s each on 8 vCPUs (Intel Xeon).", "HSE06 relaxation and single point, in our DFT code, 3 runs (155 atoms): 27 to 29 s each on one H100.", "the whole cell's rough r²SCAN force constants, by finite differences, in our DFT code, 4 runs (155 atoms): 178 to 221 s each on one H100."]}